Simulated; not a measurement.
{"formula": "PdPtSi", "space_group": "Pnma", "property": "plasma frequency and Fermi velocity", "method": {"name": "r²SCAN", "program": "The DFT code and BoltzTraP2 26.3.1", "known_error": "In our tests on 28 metals, its plasma frequencies missed the measured ones by 13% in the median and were mostly too high, most of all in the magnets Fe and FeSn, at 1.7 and 2.6 times the measured."}, "notes": ["BoltzTraP2 interpolated the bands from 1365 irreducible k-points. The sums over the Fermi surface are at 300 K, without spin–orbit coupling. The plasma frequency is Drude's, unscreened. All electrons are taken to have one mean free path λ, which isn't calculated. Correlations that make electrons heavier are left out."], "values": {"plasma_frequency_eV": 3.39, "rms_fermi_velocity_1e5_m_per_s": 5.83, "resistivity_times_mean_free_path_1e-16_ohm_m2": 26.6, "lowest_plasma_frequency_eV": 2.69, "highest_plasma_frequency_eV": 3.71, "resistivity_times_mean_free_path_along_best_axis_1e-16_ohm_m2": 21.3, "resistivity_times_mean_free_path_along_worst_axis_1e-16_ohm_m2": 44.8}, "structure": {"cell": {"a": 6.424, "b": 3.751, "c": 7.224}, "sites": [["Pd", "4c", 0.029, 0.25, 0.1544], ["Pt", "4c", 0.1401, 0.25, 0.5747], ["Si", "4c", 0.2576, 0.25, 0.8812]], "relaxed_in": "r²SCAN", "starting_structure": "a guess, made by putting other elements into another crystal's structure, and relaxing or resizing it with learned potentials"}, "ground_state": {"method": "r²SCAN", "program": "dft", "energy_above_hull_meV_per_atom": 0, "magnetic_order": "none"}, "notes_on_the_results": {"notes": ["The plasma frequency is 3.71 eV along b, 3.68 along a and 2.69 along c, with a root mean square of 3.39. On their own k-mesh, these sums have 0.19 states per eV and atom at the Fermi level.", "The resistivity times λ is 21.3 × 10⁻¹⁶ Ω m² along a, 23.0 along b and 44.8 along c, with a harmonic mean of 26.6."]}, "run_times": {"this_property": ["r²SCAN single point with band energies, 8 runs (12 atoms, 270 k-points): from 12 s (bands at 216 k-points) to 24 s (bands at 683 k-points) on 16 vCPUs (AMD EPYC), summing to 2.2 min.", "BoltzTraP2, band interpolation and Boltzmann transport, 4 runs (12 atoms, 4 bands): from 6 s (90 irreducible k-points) to 19 s (1,365 irreducible k-points) on 4 vCPUs (AMD EPYC), summing to 39 s.", "Together these used 38 vCPU-minutes."]}}